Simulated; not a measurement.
{"formula": "Na2PaPo3", "space_group": "C2/m", "property": "Bader charges", "method": {"name": "r²SCAN+rVV10, with Bader's analysis of the density", "program": "our DFT code", "known_error": "In our tests on over 100 crystals, our DFT code's and VASP's mean charges of an element differed by 0.01 e in the median, and by about 0.3 e at most, in perchlorates, where our DFT code's match a calculation with all the electrons."}, "notes": ["A Bader charge is not an oxidation state: in a salt it's usually smaller, and in an alloy it also counts how the atoms share the space.", "Our own script averages the atoms' charges, and gives any maximum of the density on a bond between two like atoms of a non-metal or metalloid to those atoms.", "The values leave out spin–orbit coupling.", "The remaining notes are on the crystal's structure and ground state.", "Nearly all the compounds of Po from which the hull is built are copies of like elements' compounds, so a missing competing phase is likelier than usual.", "Few compounds of Pa have been made, so a missing competing phase is likelier than usual.", "A partly filled 5f shell has several states in r²SCAN, and a calculation can end in one that is up to 0.1 eV per atom above the lowest, with another gap and another ranking of the magnetic orders.", "With moments on an open 5f shell, the gap in r²SCAN+rVV10 was typically one to two thirds of HSE06's in our tests, both without spin–orbit coupling, which may narrow them.", "With spin–orbit coupling a gap in r²SCAN+rVV10 is usually too narrow, so it needn't be nearer the real one than the gap without.", "r²SCAN+rVV10 can choose the wrong magnetic order, or give one to a crystal that really has none."], "caution": "The crystal's structure or ground state is in some doubt; see the notes after the results.", "values": {"mean_charges_e": {"Na": 0.85, "Pa": 1.82, "Po": -1.17}, "mean_basin_volumes_Å3": {"Na": 10.5, "Pa": 24.7, "Po": 53.8}}, "structure": {"cell": {"a": 7.967, "b": 13.809, "c": 7.99, "beta": 109.5}, "sites": [["Na", "2a", 0, 0, 0], ["Na", "2d", 0, 0.5, 0.5], ["Na", "4g", 0, 0.3373, 0], ["Pa", "4h", 0, 0.1673, 0.5], ["Po", "4i", 0.2347, 0, 0.7412], ["Po", "8j", 0.2463, 0.173, 0.2593]], "relaxed_in": "r²SCAN+rVV10", "starting_structure": "a guess, made by putting other elements into another crystal's structure, with its cell estimated from like compounds, by learned potentials and a fit to DFT's volumes"}, "ground_state": {"method": "r²SCAN+rVV10", "program": "our DFT code", "energy_above_hull_meV_per_atom": 0, "magnetic_order": "antiferromagnetic"}, "notes_on_the_results": {"notes": ["The remaining notes are on the crystal's structure and ground state.", "The ground state's moments on protactinium are the spins alone, without the orbital moments that spin–orbit coupling brings. The real moments on protactinium, and their order, may be quite different, or they may vanish."]}, "run_times": {"this_property": ["Our DFT code, r²SCAN+rVV10 single point with Bader charges (12 atoms, 96 k-points, spin-polarised): 2.3 min on 16 vCPUs (Intel Xeon)."]}}